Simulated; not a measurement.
{"formula": "Ba4Zn2Si21", "space_group": "Ama2", "property": "Bader charges", "method": {"name": "r²SCAN, with Bader's analysis of the density", "program": "our DFT code", "known_error": "In our tests on over 100 crystals, our DFT code's and VASP's mean charges of an element differed by 0.01 e in the median, and by about 0.3 e at most, in perchlorates, where our DFT code's match a calculation with all the electrons."}, "notes": ["Sites are numbered by element in the order of the structure's list, and are given only where an element's atoms differ by 0.05 e or more.", "A Bader charge is not an oxidation state: in a salt it's usually smaller, and in an alloy it also counts how the atoms share the space.", "Our own script averages the atoms' charges, and gives any maximum of the density on a bond between two like atoms of a non-metal or metalloid to those atoms.", "Electrons between the atoms, as in an electride, count as an atom's unless the density has a maximum there."], "values": {"mean_charges_e": {"Ba": 1.31, "Zn": 0.03, "Si": -0.25}, "charges_of_unlike_sites_e": {"Ba1": 1.32, "Ba2": 1.34, "Ba3": 1.23, "Ba4": 1.34, "Si1": -0.29, "Si2": -0.32, "Si3": -0.3, "Si4": -0.13, "Si5": -0.34, "Si6": -0.28, "Si7": -0.32, "Si8": -0.17, "Si9": -0.16, "Si10": -0.17, "Si11": -0.2, "Si12": -0.31, "Si13": -0.33}, "mean_basin_volumes_Å3": {"Ba": 26.0, "Zn": 17.1, "Si": 20.2}}, "structure": {"cell": {"a": 10.367, "b": 14.719, "c": 14.732}, "sites": [["Ba", "4a", 0, 0, 0], ["Ba", "4b", 0.25, 0.1176, 0.3648], ["Ba", "4b", 0.25, 0.25, 0.7406], ["Ba", "4b", 0.25, 0.3742, 0.1093], ["Zn", "4a", 0, 0, 0.4903], ["Zn", "4b", 0.25, 0.125, 0.1165], ["Si", "4b", 0.25, 0.0358, 0.835], ["Si", "4b", 0.25, 0.1535, 0.9526], ["Si", "4b", 0.25, 0.342, 0.5278], ["Si", "4b", 0.25, 0.3735, 0.3666], ["Si", "4b", 0.25, 0.4614, 0.6479], ["Si", "8c", 0.0569, 0.3105, 0.3004], ["Si", "8c", 0.0563, 0.192, 0.182], ["Si", "8c", 0.0648, 0.2492, 0.556], ["Si", "8c", 0.0657, 0.064, 0.7408], ["Si", "8c", 0.0654, 0.2478, 0.9263], ["Si", "8c", 0.0653, 0.4341, 0.7408], ["Si", "8c", 0.1328, 0.097, 0.5888], ["Si", "8c", 0.1319, 0.4001, 0.8927]], "relaxed_in": "r²SCAN", "starting_structure": "a guess, made by putting other elements into another crystal's structure, and relaxing or resizing it with learned potentials"}, "ground_state": {"method": "r²SCAN", "program": "our DFT code", "energy_above_hull_meV_per_atom": 5, "magnetic_order": "none"}, "notes_on_the_results": {"notes": ["The remaining notes are on the crystal's structure and ground state.", "The ground state's Fermi level lies about 0.9 eV above a gap of about 0.3 eV, with 8 electrons between them for every 54 atoms."]}, "run_times": {"this_property": ["Our DFT code, r²SCAN single point with Bader charges (54 atoms, 96 k-points): 1.9 min on 16 vCPUs (Intel Xeon)."]}}